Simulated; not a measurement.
{"material": "Fm-3m YH₂(111) on P4₂/mnm FeF₂(110)", "family": "metals on semiconductors and insulators", "design": {"substrate": "FeF2", "film": "YH2", "fit": 1}, "method": "One abrupt interface between two stoichiometric slabs in vacuum, at 0 K, with the film strained to the substrate. Indices are on the axes of each space group's standard setting. Each crystal was relaxed beforehand in r²SCAN+rVV10 in VASP. The learned potential PET-MAD ranked its faces and endings, and with D3 chose the arrangement, and but for magnetic metals and some other magnets set the film's thinning and inner displacements and each slab's far face, which DFT holds as they are. r²SCAN+rVV10 in our DFT code (PAW, 480 eV, dipole correction) relaxed up to 6 Å on each side of the interface, and the same atoms of each slab alone, for up to three pairs of endings. The values are those of the pair with the highest work of separation less the cost of its two cuts, which is the potential's less what the bare slabs gain in DFT. Band edges are those of the unstrained bulk crystals in HSE06, plus any spin–orbit shift from r²SCAN in VASP, lined up by the atoms' potentials in each slab's middle, and followed to the interface along any field there.", "check_against_measurements": {"summary": "The barriers were compared with published measurements on 249 pairs, whatever face was measured and with a pair's two barriers related by its measured gap, and were 0.45 eV off for electrons and 0.53 for holes (root mean square), with the largest misses on wide gaps. Their differences between two substrates under one metal beat predicting none, though for electrons only narrowly without the gaps of over 5 eV, but those between two metals on one substrate didn't: they were 0.44 eV off against 0.38, though 70% of those measured at 0.2 eV or more had the right sign. The works were compared with those of 62 pairs, mostly from liquid drops on ceramics or glass and then raised by 28% (the median by which the solid metals' calculated surface energies exceed their liquids' measured surface tensions), and were 0.76 J/m² too high on average, most of all on nitrides, SiC and diamond, and their differences were worse than predicting none (1.04 against 0.54 J/m²). The dipole is unchecked. Where two metals' barriers were calculated to differ by 0.65 eV or more, the measured difference was typically a third of that, so a ranking of metals is the calculation's, and may not hold in real contacts. The 25 electron barriers that were calculated at 0.6 eV or less, with 1.5 eV or more for holes, were 0.5 eV too low on average. About a fifth of the library was added after this comparison: most of its magnets, ordered alloys and semimetals, every crystal of over 24 atoms, and those with Pr, Nd or a noble gas. Eleven electron barriers with those metals, seven of them Cr's, were then 0.77 eV off, or 0.43 without Cr on BN, which was 2.2 eV too low. Three more were stopped unfinished.", "properties": {"electron barrier": {"bar": "missed, with an error in a change of substrate of 0.63 eV, against a bar of 0.40 and 1.31 for predicting no change", "least_change_taken_as_resolved": "0.65 eV"}, "hole barrier": {"bar": "missed, with an error in a change of substrate of 0.80 eV, against a bar of 0.40 and 1.71 for predicting no change", "least_change_taken_as_resolved": "0.8 eV"}}, "failed": {"a barrier's change between two metals on one substrate": "an error of 0.44 eV, against a bar of 0.40 and 0.38 for predicting no change", "work of separation": "an error in a change of 1.04 J/m², against a bar of 0.45 and 0.54 for predicting no change"}}, "known_limit": "Against measurements of liquid metals on crystals with a gap, this method's works of separation did worse than predicting no change. They are those of ideal, clean faces, and can be many times the measured ones, above all on diamond, SiC and nitrides.", "warnings": ["HSE06 can miss a magnet's gap by over 1 eV. It makes those of iron(III)'s and chromium(III)'s oxides too wide, and those of manganese(II)'s compounds too narrow.", "Nothing tests how far the two crystals would react in time, or whether this interface could be grown. Other faces, endings or oxygen contents can give very different values."], "caution": "Some of these results are doubtful; see the notes after them.", "substrate": {"formula": "FeF2", "space_group": "P4_2/mnm", "lattice_lengths_A": [4.618, 4.618, 3.331], "face": "(110)", "cells_in_the_ending": 1, "outer_planes_before_relaxing": "F, Fe₂F₂ at 1.3 Å, F at 2.6 Å", "on_the_relaxed_bare_face": "each element's outermost atom lies at a depth of 0.0 Å for F and 1.1 Å for Fe", "space_group_note": "The group is that without the spins. The cell was relaxed in a magnetic order of lower symmetry.", "hse06_gap_eV": 3.71, "r2scan_rvv10_gap_without_spin_orbit_coupling_eV": 1.29, "spin_orbit_coupling_included": false, "bare_ionisation_energy_eV": 6.26, "bare_electron_affinity_eV": 2.55}, "film": {"formula": "YH2", "space_group": "Fm-3m", "lattice_lengths_A": [5.192, 5.192, 5.192], "face": "(111)", "cells_in_the_ending": 1, "outer_planes_before_relaxing": "H, Y at 0.7 Å, H at 1.5 Å, H at 3.0 Å", "on_the_relaxed_bare_face": "each element's outermost atom lies at a depth of 0.0 Å for H and 0.9 Å for Y", "note": "The lattice lengths are the unstrained crystal's, and the bare levels the strained film's.", "bare_work_function_eV": 2.83}, "fit": "7 cells of YH₂(111) on 4 of FeF₂(110), with [1-21] along [001], in 87.0 Å² and 252 atoms; the film is strained by +4.8% and +1.7% in the plane and −0.9% along its normal", "values": {"electron_barrier_eV": 1.47, "hole_barrier_eV": 2.24, "work_of_separation_J_per_m2": 1.68, "shortest_distance_across_A": 2.17, "interface_dipole_eV": -1.19}, "standard_errors": {}, "definitions": {"electron_barrier_eV": "The substrate's conduction edge less the Fermi level.", "hole_barrier_eV": "The Fermi level less the substrate's valence edge.", "work_of_separation_J_per_m2": "The energy to part the interface into two relaxed slabs, with the film still strained.", "shortest_distance_across_A": "The shortest distance between an atom of the substrate and one of the film.", "interface_dipole_eV": "How far joining raises the film's levels against the substrate's, from where a common vacuum level puts them."}, "search": ["the learned potential PET-MAD, with D3's dispersion, relaxed 32 placings, and has a work of separation of 2.44 J/m² for this one", "FeF₂ ends, before relaxing and in one cell of its face, in F, Fe₂F₂ at 1.3 Å, F at 2.6 Å", "YH₂ ends, before relaxing and in one cell of its face, in H, Y at 0.7 Å, H at 1.5 Å, H at 3.0 Å", "the potential has no spin, and was given Zn in place of Fe"], "other_endings": [], "bonding": "shortest distance across 2.17 Å (Y–F, the film's atom first); contacts within 1.17 times their covalent radii and 0.7 Å of both atoms' shortest: Y–F 24.1 per nm² at 2.17–2.68 Å", "magnetism": ["bulk FeF₂ is antiferromagnetic, with 3.7 µB on Fe, which came lowest from 7 collinear starts in VASP's r²SCAN before it was relaxed; longer and non-collinear orders weren't tried, and the real crystal's may differ", "in our DFT code's spheres, which differ from VASP's, its magnetic atoms nearest the interface have 2.5 to 3.4 µB on Fe, against 3.3 to 3.4 µB on Fe at the bare face; inside the slab they have 3.4 µB on Fe", "FeF₂'s cells are counted as magnetic ones, and its slab's moments needn't cancel", "with spins started as in the bulk, the joined cell has −0.2 µB, and its parts −0.4"], "moments_of_the_structures_atoms_bohr_magnetons": [-0.11, 3.32, -3.39, 0.03, 0.03, 0.01, 0.02, 3.37, -3.39, 0.0, 0.0, -0.01, -0.01, 3.38, -3.38, 0.01, 0.01, -0.0, -0.0, 3.38, -3.38, 0.0, 0.0, -0.0, -0.0, 3.38, -3.38, 0.0, 0.01, 0.0, -0.0, 3.35, -3.38, 0.01, 0.01, -0.01, 0.0, 3.19, -3.2, -0.0, -0.02, 0.02, -0.11, 3.32, -3.39, 0.03, 0.03, 0.01, 0.02, 3.37, -3.39, 0.0, 0.0, -0.01, -0.01, 3.38, -3.38, 0.01, 0.01, -0.0, -0.0, 3.38, -3.38, 0.0, 0.0, -0.0, -0.0, 3.38, -3.38, 0.0, 0.0, -0.01, -0.0, 3.4, -3.38, 0.0, -0.0, -0.01, -0.0, 3.01, -2.46, 0.03, -0.03, -0.02, -0.11, 3.32, -3.39, 0.03, 0.03, 0.01, 0.02, 3.37, -3.39, 0.0, 0.0, -0.01, -0.01, 3.38, -3.38, 0.01, 0.01, -0.0, -0.0, 3.38, -3.38, 0.0, 0.0, -0.0, -0.01, 3.38, -3.38, 0.0, 0.0, -0.0, -0.0, 3.37, -3.39, 0.01, 0.01, -0.01, -0.01, 3.15, -3.21, -0.03, 0.01, -0.04, -0.11, 3.32, -3.39, 0.03, 0.03, 0.01, 0.02, 3.37, -3.39, 0.0, 0.0, -0.01, -0.01, 3.38, -3.38, 0.01, 0.01, -0.0, -0.0, 3.38, -3.38, 0.0, 0.0, -0.0, -0.01, 3.38, -3.38, 0.0, 0.0, -0.0, -0.0, 3.39, -3.39, 0.01, -0.0, -0.02, -0.02, 3.16, -3.35, 0.03, -0.03, -0.02, 0.0, 0.0, 0.0, -0.0, 0.0, -0.0, 0.0, -0.0, 0.0, 0.0, -0.0, 0.0, -0.0, -0.0, 0.0, -0.0, -0.0, -0.0, -0.0, 0.0, -0.0, 0.0, 0.0, 0.0, -0.0, 0.0, 0.0, 0.0, 0.0, 0.0, -0.0, 0.0, 0.0, 0.0, 0.0, -0.0, 0.0, 0.0, -0.0, -0.0, 0.0, -0.0, 0.0, 0.0, 0.0, 0.0, 0.0, 0.0, 0.0, -0.0, 0.0, 0.0, 0.0, 0.0, 0.0, 0.0, -0.0, 0.0, -0.01, -0.0, -0.0, -0.0, -0.0, 0.0, -0.0, -0.0, -0.0, -0.0, 0.0, -0.0, 0.0, 0.01, -0.0, -0.0, -0.0, -0.0, 0.0, -0.0, 0.0, -0.0, -0.0, -0.0, 0.0, -0.0], "structure": {"cell_A": [[-6.661, 0.0, 0.0], [-3.331, -13.062, 0.0], [0.0, 0.0, 48.0]], "symbols": "F Fe Fe F F F F Fe Fe F F F F Fe Fe F F F F Fe Fe F F F F Fe Fe F F F F Fe Fe F F F F Fe Fe F F F F Fe Fe F F F F Fe Fe F F F F Fe Fe F F F F Fe Fe F F F F Fe Fe F F F F Fe Fe F F F F Fe Fe F F F F Fe Fe F F F F Fe Fe F F F F Fe Fe F F F F Fe Fe F F F F Fe Fe F F F F Fe Fe F F F F Fe Fe F F F F Fe Fe F F F F Fe Fe F F F F Fe Fe F F F F Fe Fe F F F F Fe Fe F F F F Fe Fe F F F F Fe Fe F F F H Y H H Y H H Y H H Y H H Y H H Y H H Y H H Y H H Y H H Y H H Y H H Y H H Y H H Y H H Y H H Y H H Y H H Y H H Y H H Y H H Y H H Y H H Y H H Y H H Y H H Y H H Y H H Y H", "substrate_atoms": 168, "positions_from_the_learned_potential_A": [[-6.64, -3.27, 7.2], [-6.65, -6.53, 8.51], [-4.98, -3.26, 8.26], [-4.99, -1.2, 8.3], [-4.99, -5.33, 8.31], [-6.66, -3.26, 9.69], [-6.66, -6.54, 10.45], [-6.66, -3.27, 11.64], [-4.99, -6.53, 11.73], [-5.0, -4.56, 11.68], [-5.0, -1.97, 11.68], [-6.66, -6.53, 12.96], [-6.66, -3.27, 13.62], [-6.66, -6.53, 14.92], [-5.0, -3.27, 14.92], [-5.0, -1.3, 14.92], [-5.0, -5.23, 14.92], [-6.66, -3.27, 16.22], [-6.66, -6.53, 16.89], [-6.66, -3.27, 18.19], [-5.0, -6.53, 18.19], [-5.0, -4.56, 18.19], [-5.0, -1.97, 18.19], [-6.66, -6.53, 19.49], [-6.66, -3.27, 20.16], [-6.66, -6.53, 21.45], [-5.0, -3.27, 21.45], [-5.0, -1.3, 21.45], [-5.0, -5.23, 21.45], [-6.66, -3.27, 22.75], [-6.66, -6.53, 23.42], [-6.65, -3.33, 24.64], [-4.98, -6.56, 24.63], [-5.0, -4.58, 24.73], [-4.99, -1.98, 24.9], [-6.5, -6.51, 26.02], [-6.72, -3.46, 26.68], [-6.8, -6.86, 27.9], [-5.13, -3.52, 27.82], [-5.37, -1.5, 28.29], [-5.54, -5.26, 28.58], [-0.79, -1.38, 30.02], [-3.31, -3.27, 7.2], [-3.32, -6.53, 8.51], [-1.65, -3.26, 8.26], [-1.66, -1.2, 8.3], [-1.66, -5.33, 8.31], [-3.33, -3.26, 9.69], [-3.33, -6.54, 10.45], [-3.33, -3.27, 11.64], [-8.32, -6.53, 11.73], [-1.67, -4.56, 11.68], [-1.67, -1.97, 11.68], [-3.33, -6.53, 12.96], [-3.33, -3.27, 13.62], [-3.33, -6.53, 14.92], [-1.67, -3.27, 14.92], [-1.67, -1.3, 14.92], [-1.67, -5.23, 14.92], [-3.33, -3.27, 16.22], [-3.33, -6.53, 16.89], [-3.33, -3.27, 18.19], [-1.67, -6.53, 18.19], [-1.67, -4.56, 18.19], [-1.67, -1.97, 18.19], [-3.33, -6.53, 19.49], [-3.33, -3.27, 20.16], [-3.33, -6.53, 21.45], [-1.67, -3.27, 21.45], [-1.67, -1.3, 21.45], [-1.67, -5.23, 21.45], [-3.33, -3.27, 22.75], [-3.33, -6.53, 23.42], [-3.38, -3.33, 24.66], [-8.3, -6.53, 24.6], [-1.68, -4.57, 24.78], [-1.71, -1.99, 24.92], [-3.39, -6.44, 26.1], [-3.48, -3.63, 26.74], [-2.59, -7.09, 27.71], [-1.85, -2.83, 27.58], [-3.34, -0.63, 29.82], [-1.45, -4.05, 29.02], [-4.09, -3.27, 29.57], [-6.64, -9.8, 7.2], [-6.65, -13.06, 8.51], [-4.98, -9.79, 8.26], [-4.99, -7.73, 8.3], [-4.99, -11.86, 8.31], [-6.66, -9.79, 9.69], [-3.33, -0.01, 10.45], [-6.66, -9.8, 11.64], [-1.66, -0.0, 11.73], [-5.0, -11.09, 11.68], [-5.0, -8.5, 11.68], [-3.33, 0.0, 12.96], [-6.66, -9.8, 13.62], [-3.33, 0.0, 14.92], [-5.0, -9.8, 14.92], [-5.0, -7.83, 14.92], [-5.0, -11.76, 14.92], [-6.66, -9.8, 16.22], [-3.33, 0.0, 16.89], [-6.66, -9.8, 18.19], [-1.67, 0.0, 18.19], [-5.0, -11.09, 18.19], [-5.0, -8.5, 18.19], [-3.33, 0.0, 19.49], [-6.66, -9.8, 20.16], [-3.33, 0.0, 21.45], [-5.0, -9.8, 21.45], [-5.0, -7.83, 21.45], [-5.0, -11.76, 21.45], [-6.66, -9.8, 22.75], [-3.33, 0.0, 23.42], [-6.65, -9.83, 24.66], [-1.67, -0.01, 24.56], [-4.99, -11.11, 24.71], [-4.94, -8.56, 24.81], [-6.77, -12.94, 26.05], [-6.52, -9.97, 26.66], [-2.95, -0.65, 27.72], [-4.94, -10.19, 27.81], [-5.52, -8.34, 28.51], [-5.01, -12.04, 28.5], [-7.77, -8.67, 29.83], [-3.31, -9.8, 7.2], [-9.98, -13.06, 8.51], [-8.31, -9.79, 8.26], [-8.32, -7.73, 8.3], [-8.32, -11.86, 8.31], [-3.33, -9.79, 9.69], [-6.66, -0.01, 10.45], [-3.33, -9.8, 11.64], [-4.99, -0.0, 11.73], [-8.33, -11.09, 11.68], [-8.33, -8.5, 11.68], [0.0, 0.0, 12.96], [-3.33, -9.8, 13.62], [0.0, 0.0, 14.92], [-8.33, -9.8, 14.92], [-8.33, -7.83, 14.92], [-8.33, -11.76, 14.92], [-3.33, -9.8, 16.22], [0.0, 0.0, 16.89], [-3.33, -9.8, 18.19], [-5.0, 0.0, 18.19], [-8.33, -11.09, 18.19], [-8.33, -8.5, 18.19], [0.0, 0.0, 19.49], [-3.33, -9.8, 20.16], [0.0, 0.0, 21.45], [-8.33, -9.8, 21.45], [-8.33, -7.83, 21.45], [-8.33, -11.76, 21.45], [-3.33, -9.8, 22.75], [0.0, 0.0, 23.42], [-3.31, -9.85, 24.68], [-8.33, -13.03, 24.64], [-8.32, -11.05, 24.75], [-8.33, -8.49, 24.97], [-3.3, -12.9, 26.0], [-3.35, -9.97, 26.71], [-0.44, -0.86, 27.53], [-8.22, -9.37, 27.6], [-3.52, -6.99, 29.55], [-7.97, -10.98, 28.72], [-3.67, -9.92, 29.52], [-3.94, -10.62, 40.8], [-8.39, -10.63, 39.9], [-9.51, -12.49, 39.29], [-8.4, -10.63, 37.71], [-9.52, -12.5, 36.98], [-3.98, -10.63, 36.26], [-9.55, -12.52, 34.67], [-3.98, -10.62, 34.03], [-8.42, -10.63, 33.2], [-3.97, -10.76, 31.82], [-8.45, -10.55, 30.85], [-9.48, -12.43, 30.33], [-7.27, -12.49, 40.8], [-5.06, -12.49, 39.9], [-2.85, -1.3, 39.29], [-5.07, -12.5, 37.71], [-2.86, -1.3, 36.98], [-7.31, -12.5, 36.26], [-2.88, -1.29, 34.7], [-7.35, -12.49, 34.01], [-5.19, -12.39, 33.26], [-7.46, -12.49, 31.77], [-5.0, -12.54, 31.0], [-2.15, -1.32, 32.17], [-3.94, -3.16, 40.8], [-1.73, -3.16, 39.9], [-2.85, -5.03, 39.29], [-1.74, -3.17, 37.71], [-2.86, -5.04, 36.98], [-3.98, -3.17, 36.26], [-2.87, -5.04, 34.72], [-4.01, -3.17, 34.05], [-1.74, -3.27, 33.26], [-3.91, -3.16, 31.87], [-1.8, -3.24, 31.05], [-2.83, -5.06, 31.03], [-0.61, -1.29, 40.8], [-5.06, -1.3, 39.9], [-6.18, -3.16, 39.29], [-5.07, -1.3, 37.71], [-6.19, -3.17, 36.98], [-0.65, -1.3, 36.26], [-6.21, -3.15, 34.69], [-0.73, -1.29, 33.97], [-5.05, -1.37, 33.19], [-6.74, -0.35, 32.15], [-5.26, -1.3, 30.86], [-6.22, -3.27, 30.99], [-3.94, -6.89, 40.8], [-8.39, -6.9, 39.9], [-2.85, -8.76, 39.29], [-8.4, -6.9, 37.71], [-2.86, -8.77, 36.98], [-3.98, -6.9, 36.26], [-2.85, -8.76, 34.7], [-4.01, -6.9, 34.06], [-1.8, -6.9, 33.28], [-4.11, -6.84, 31.91], [-8.43, -6.96, 31.1], [-2.92, -8.75, 31.71], [-7.27, -5.02, 40.8], [-5.06, -5.03, 39.9], [-6.18, -6.89, 39.29], [-5.07, -5.03, 37.71], [-6.19, -6.9, 36.98], [-7.31, -5.03, 36.26], [-6.18, -6.91, 34.71], [-7.3, -5.04, 34.05], [-5.11, -5.0, 33.19], [-7.34, -5.08, 31.77], [-4.96, -5.05, 30.91], [-6.23, -6.82, 30.59], [-7.27, -8.75, 40.8], [-5.06, -8.76, 39.9], [-6.18, -10.63, 39.29], [-5.07, -8.76, 37.71], [-6.19, -10.63, 36.98], [-7.31, -8.77, 36.26], [-6.19, -10.64, 34.7], [-7.28, -8.78, 34.06], [-5.06, -8.78, 33.2], [-7.14, -8.69, 31.94], [-5.02, -8.69, 30.88], [-6.13, -10.62, 30.7]], "relaxed_positions_A": [[-6.64, -3.27, 7.2], [-6.65, -6.53, 8.51], [-4.98, -3.26, 8.26], [-4.99, -1.2, 8.3], [-4.99, -5.33, 8.31], [-6.66, -3.26, 9.69], [-6.66, -6.54, 10.45], [-6.66, -3.27, 11.64], [-4.99, -6.53, 11.73], [-5.0, -4.56, 11.68], [-5.0, -1.97, 11.68], [-6.66, -6.53, 12.96], [-6.66, -3.27, 13.62], [-6.66, -6.53, 14.92], [-5.0, -3.27, 14.92], [-5.0, -1.3, 14.92], [-5.0, -5.23, 14.92], [-6.66, -3.27, 16.22], [-6.66, -6.53, 16.89], [-6.66, -3.27, 18.19], [-5.0, -6.53, 18.19], [-5.0, -4.56, 18.19], [-5.0, -1.97, 18.19], [-6.66, -6.53, 19.49], [-6.66, -3.27, 20.16], [-6.66, -6.53, 21.45], [-5.0, -3.27, 21.45], [-5.0, -1.3, 21.45], [-5.0, -5.23, 21.45], [-6.66, -3.27, 22.75], [-6.66, -6.53, 23.42], [-6.68, -3.33, 24.68], [-4.99, -6.56, 24.72], [-5.02, -4.6, 24.57], [-5.01, -2.0, 24.85], [-6.58, -6.5, 26.03], [-6.72, -3.63, 26.62], [-7.02, -6.67, 27.99], [-5.21, -3.37, 27.91], [-5.36, -1.39, 28.42], [-5.44, -5.28, 28.6], [-0.71, -1.33, 30.03], [-3.31, -3.27, 7.2], [-3.32, -6.53, 8.51], [-1.65, -3.26, 8.26], [-1.66, -1.2, 8.3], [-1.66, -5.33, 8.31], [-3.33, -3.26, 9.69], [-3.33, -6.54, 10.45], [-3.33, -3.27, 11.64], [-8.32, -6.53, 11.73], [-1.67, -4.56, 11.68], [-1.67, -1.97, 11.68], [-3.33, -6.53, 12.96], [-3.33, -3.27, 13.62], [-3.33, -6.53, 14.92], [-1.67, -3.27, 14.92], [-1.67, -1.3, 14.92], [-1.67, -5.23, 14.92], [-3.33, -3.27, 16.22], [-3.33, -6.53, 16.89], [-3.33, -3.27, 18.19], [-1.67, -6.53, 18.19], [-1.67, -4.56, 18.19], [-1.67, -1.97, 18.19], [-3.33, -6.53, 19.49], [-3.33, -3.27, 20.16], [-3.33, -6.53, 21.45], [-1.67, -3.27, 21.45], [-1.67, -1.3, 21.45], [-1.67, -5.23, 21.45], [-3.33, -3.27, 22.75], [-3.33, -6.53, 23.42], [-3.36, -3.34, 24.74], [-8.31, -6.56, 24.76], [-1.7, -4.61, 24.66], [-1.7, -2.01, 24.64], [-3.36, -6.56, 26.05], [-3.55, -3.82, 26.69], [-2.67, -6.78, 27.87], [-1.88, -2.89, 27.53], [-3.31, -0.54, 29.84], [-1.17, -4.07, 29.04], [-3.92, -3.28, 29.64], [-6.64, -9.8, 7.2], [-6.65, -13.06, 8.51], [-4.98, -9.79, 8.26], [-4.99, -7.73, 8.3], [-4.99, -11.86, 8.31], [-6.66, -9.79, 9.69], [-3.33, -0.01, 10.45], [-6.66, -9.8, 11.64], [-1.66, -0.0, 11.73], [-5.0, -11.09, 11.68], [-5.0, -8.5, 11.68], [-3.33, 0.0, 12.96], [-6.66, -9.8, 13.62], [-3.33, 0.0, 14.92], [-5.0, -9.8, 14.92], [-5.0, -7.83, 14.92], [-5.0, -11.76, 14.92], [-6.66, -9.8, 16.22], [-3.33, 0.0, 16.89], [-6.66, -9.8, 18.19], [-1.67, 0.0, 18.19], [-5.0, -11.09, 18.19], [-5.0, -8.5, 18.19], [-3.33, 0.0, 19.49], [-6.66, -9.8, 20.16], [-3.33, 0.0, 21.45], [-5.0, -9.8, 21.45], [-5.0, -7.83, 21.45], [-5.0, -11.76, 21.45], [-6.66, -9.8, 22.75], [-3.33, 0.0, 23.42], [-6.64, -9.85, 24.7], [-1.69, -0.04, 24.77], [-4.97, -11.13, 24.73], [-4.97, -8.54, 24.77], [-6.76, -12.87, 26.05], [-6.61, -9.9, 26.67], [-2.97, -0.72, 27.76], [-4.99, -10.17, 27.9], [-5.57, -8.39, 28.6], [-4.85, -12.04, 28.61], [-7.84, -8.75, 29.79], [-3.31, -9.8, 7.2], [-9.98, -13.06, 8.51], [-8.31, -9.79, 8.26], [-8.32, -7.73, 8.3], [-8.32, -11.86, 8.31], [-3.33, -9.79, 9.69], [-6.66, -0.01, 10.45], [-3.33, -9.8, 11.64], [-4.99, -0.0, 11.73], [-8.33, -11.09, 11.68], [-8.33, -8.5, 11.68], [0.0, 0.0, 12.96], [-3.33, -9.8, 13.62], [0.0, 0.0, 14.92], [-8.33, -9.8, 14.92], [-8.33, -7.83, 14.92], [-8.33, -11.76, 14.92], [-3.33, -9.8, 16.22], [0.0, 0.0, 16.89], [-3.33, -9.8, 18.19], [-5.0, 0.0, 18.19], [-8.33, -11.09, 18.19], [-8.33, -8.5, 18.19], [0.0, 0.0, 19.49], [-3.33, -9.8, 20.16], [0.0, 0.0, 21.45], [-8.33, -9.8, 21.45], [-8.33, -7.83, 21.45], [-8.33, -11.76, 21.45], [-3.33, -9.8, 22.75], [0.0, 0.0, 23.42], [-3.32, -9.84, 24.73], [-8.35, -13.07, 24.73], [-8.33, -11.09, 24.64], [-8.31, -8.53, 24.8], [-3.31, -12.99, 26.06], [-3.23, -9.93, 26.74], [-0.66, -0.75, 27.78], [-8.26, -9.19, 27.81], [-3.64, -6.99, 29.71], [-7.87, -11.01, 28.77], [-3.58, -9.85, 29.55], [-3.92, -10.59, 40.79], [-8.36, -10.6, 39.89], [-9.49, -12.46, 39.27], [-8.37, -10.6, 37.7], [-9.5, -12.47, 36.97], [-3.96, -10.6, 36.24], [-9.52, -12.47, 34.68], [-3.98, -10.59, 34.05], [-8.39, -10.59, 33.23], [-3.9, -10.75, 31.83], [-8.43, -10.57, 30.87], [-9.46, -12.39, 30.35], [-7.25, -12.46, 40.79], [-5.03, -12.46, 39.89], [-2.83, -1.26, 39.27], [-5.04, -12.46, 37.7], [-2.84, -1.27, 36.97], [-7.29, -12.47, 36.24], [-2.86, -1.28, 34.71], [-7.3, -12.45, 34.04], [-5.16, -12.36, 33.27], [-7.45, -12.47, 31.81], [-4.97, -12.51, 30.99], [-2.13, -1.29, 32.13], [-3.92, -3.13, 40.79], [-1.7, -3.13, 39.89], [-2.83, -5.0, 39.27], [-1.71, -3.13, 37.7], [-2.84, -5.0, 36.97], [-3.96, -3.14, 36.24], [-2.83, -5.02, 34.69], [-4.0, -3.15, 34.06], [-1.71, -3.24, 33.21], [-3.88, -3.06, 31.89], [-1.83, -3.19, 30.92], [-2.85, -5.06, 31.08], [-0.58, -1.26, 40.79], [-5.03, -1.27, 39.89], [-6.16, -3.13, 39.27], [-5.04, -1.27, 37.7], [-6.17, -3.14, 36.97], [-0.63, -1.27, 36.24], [-6.19, -3.11, 34.68], [-0.7, -1.24, 34.0], [-5.05, -1.34, 33.21], [-6.7, -0.32, 32.17], [-5.19, -1.25, 30.85], [-6.19, -3.18, 31.12], [-3.92, -6.86, 40.79], [-8.36, -6.86, 39.89], [-2.83, -8.73, 39.27], [-8.37, -6.87, 37.7], [-2.84, -8.74, 36.97], [-3.96, -6.87, 36.24], [-2.83, -8.72, 34.7], [-4.01, -6.86, 34.05], [-1.77, -6.84, 33.25], [-4.22, -6.8, 31.92], [-8.38, -6.93, 31.0], [-2.88, -8.7, 31.75], [-7.25, -4.99, 40.79], [-5.03, -5.0, 39.89], [-6.16, -6.86, 39.27], [-5.04, -5.0, 37.7], [-6.17, -6.87, 36.97], [-7.29, -5.0, 36.24], [-6.18, -6.87, 34.69], [-7.29, -5.01, 34.05], [-5.1, -4.97, 33.19], [-7.3, -5.05, 31.7], [-4.99, -5.03, 30.85], [-6.25, -6.8, 30.5], [-7.25, -8.72, 40.79], [-5.03, -8.73, 39.89], [-6.16, -10.6, 39.27], [-5.04, -8.73, 37.7], [-6.17, -10.6, 36.97], [-7.29, -8.73, 36.24], [-6.17, -10.6, 34.69], [-7.25, -8.73, 34.05], [-5.06, -8.76, 33.21], [-7.08, -8.6, 31.92], [-5.01, -8.64, 30.86], [-6.1, -10.6, 30.74]], "largest_force_eV_per_A": 0.169}, "notes_on_the_results": {"warnings": ["Alone, the slab of FeF₂ has states deep in its gap, as a face that isn't fully reconstructed does. Its bare levels, the dipole and the work may therefore be far from a real surface's, and so may the line-up where the crystals hardly bond.", "FeF₂'s d shells can be filled in several ways of nearly equal energy, and no lower one was sought, in the bulk or in a slab. Its gap and the work are less sure for that.", "The joined cell has rearranged, moving an atom of F in FeF₂ by 2.8 Å and an atom of H in YH₂ by 2.0 Å, and another search could end elsewhere.", "The crystals have begun to react or mix, and the values include that. These atoms have lost at least half of their shortest bonds to their own crystal, and are bonded to the other: 7 F of FeF₂ (from Fe to Y) and 2 Fe of FeF₂ (from F to Y).", "Relaxation hadn't settled in the joined cell (0.17 eV/Å)."]}, "run_times": ["structure search with the learned potential PET-MAD and D3 (252 atoms): 1,081 s on 16 vCPUs (AMD EPYC).", "r²SCAN+rVV10 potentials and edges of a bulk crystal in our DFT code (6 atoms): 6 s on 16 vCPUs (AMD EPYC).", "HSE06 band edges of a bulk crystal in our DFT code (6 atoms): 11 s on 16 vCPUs (AMD EPYC).", "r²SCAN+rVV10 relaxation of a slab in our DFT code, 3 runs (252 atoms): 3,629 to 4,092 s each on 60 vCPUs (Intel Xeon).", "r²SCAN+rVV10 single point of a slab in our DFT code, 2 runs (168 to 252 atoms): 262 to 889 s each on 60 vCPUs (AMD EPYC, Intel Xeon).", "r²SCAN+rVV10 relaxation of a slab in our DFT code, 2 runs (84 to 168 atoms): 51 to 613 s each on 16 vCPUs (AMD EPYC).", "r²SCAN+rVV10 single point of a slab in our DFT code (84 atoms): 21 s on 16 vCPUs (AMD EPYC)."]}